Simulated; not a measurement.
{"formula": "Rh4Cu2B3", "space_group": "Amm2", "property": "plasma frequency and Fermi velocity", "method": {"name": "r²SCAN", "program": "The DFT code and BoltzTraP2 26.3.1", "known_error": "In our tests on 28 metals, its plasma frequencies missed the measured ones by 13% in the median and were mostly too high, most of all in the magnets Fe and FeSn, at 1.7 and 2.6 times the measured."}, "notes": ["BoltzTraP2 interpolated the bands from 376 irreducible k-points. The sums over the Fermi surface are at 300 K, without spin–orbit coupling. The plasma frequency is Drude's, unscreened. All electrons are taken to have one mean free path λ, which isn't calculated. Correlations that make electrons heavier are left out."], "structure": {"cell": {"a": 2.781, "b": 2.822, "c": 25.151}, "sites": [["Rh", "2a", 0, 0, 0], ["Rh", "2a", 0, 0, 0.4007], ["Rh", "2b", 0.5, 0, 0.1006], ["Rh", "2b", 0.5, 0, 0.7017], ["Cu", "2a", 0, 0, 0.2731], ["Cu", "2b", 0.5, 0, 0.83], ["B", "2a", 0, 0, 0.1691], ["B", "2a", 0, 0, 0.561], ["B", "2b", 0.5, 0, 0.936]], "relaxed_in": "r²SCAN", "starting_structure": "a guess, made by putting other elements into another crystal's structure, and relaxing or resizing it with learned potentials"}, "values": {"plasma_frequency_eV": 4.95, "rms_fermi_velocity_1e5_m_per_s": 6.13, "resistivity_times_mean_free_path_1e-16_ohm_m2": 12.7, "lowest_plasma_frequency_eV": 3.31, "highest_plasma_frequency_eV": 5.72, "resistivity_times_mean_free_path_along_best_axis_1e-16_ohm_m2": 9.36, "resistivity_times_mean_free_path_along_worst_axis_1e-16_ohm_m2": 31.9}, "ground_state": {"method": "r²SCAN", "program": "dft", "energy_above_hull_meV_per_atom": 16, "magnetic_order": "none"}, "notes_on_the_results": {"notes": ["The plasma frequency is 5.72 eV along b, 5.46 along a and 3.31 along c, with a root mean square of 4.95. On their own k-mesh, these sums have 0.27 states per eV and atom at the Fermi level.", "The resistivity times λ is 9.36 × 10⁻¹⁶ Ω m² along b, 10.1 along a and 31.9 along c, with a harmonic mean of 12.7."]}, "run_times": {"this_property": ["r²SCAN single point with band energies (9 atoms, 448 k-points, bands at 156 k-points): 42 s on 4 vCPUs (AMD EPYC).", "r²SCAN single point with band energies, 2 runs (9 atoms, 448 k-points): 13 s (bands at 320 k-points) and 17 s (bands at 376 k-points) on 16 vCPUs (AMD EPYC).", "BoltzTraP2, band interpolation and Boltzmann transport, 2 runs (9 atoms, 8 bands): 6 s (156 irreducible k-points) and 6 s (376 irreducible k-points) on 4 vCPUs (AMD EPYC).", "Together these used 12 vCPU-minutes."]}}